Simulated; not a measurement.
{"property": "local vibrational modes of a defect", "host": "Hf₀.₅Zr₀.₅O₂ in hafnia's polar orthorhombic form, with Hf and Zr in alternate (001) planes", "formula": "HfZrO4", "defect": "C on a site of O paired with Si on a site of Hf", "symbol": "C_O–Si_Hf", "charge": "+2", "space_group_of_the_host": "Pc", "series": ["Local modes of C on a site of O paired with another defect, in Hf₀.₅Zr₀.₅O₂ in hafnia's polar orthorhombic form, with Hf and Zr in alternate (001) planes", "Local modes of C_O–Si_Hf in Hf₀.₅Zr₀.₅O₂ in hafnia's polar orthorhombic form, with Hf and Zr in alternate (001) planes, by charge", "Local modes of C_O–Si_Hf(+2) across hosts"], "method": "Every value is calculated by DFT, and not measured, in the plane-wave PAW program VASP 6.6.1, and is in the meta-GGA r²SCAN unless it's under another method's name. The cell has 96 sites, on the lattice of r²SCAN in our DFT code, with one mean-value k-point, a cutoff of 500 eV and the PAW files C_GW_new, Hf_sv_GW, O_GW_new, Si and Zr_sv_GW. Its charge has a uniform background, and its forces no correction for that. Each run began with a rough one in PBEsol, from neutral atoms, whose mismatch in charge can set off a BRMIX warning there. The form and spin that it starts from were the lowest at this charge in HSE06, in a search of many sites, shapes and spins in our DFT code, on an earlier build, in which this charge is stable for some Fermi levels. That leaves out states whose carrier spreads into the host's bands. Such a search misses a lower form in about 4% of cases. r²SCAN relaxed that start, and moved each light atom (C#2 and Si#1) by ±0.02 Å along three axes. The other force constants began as the perfect supercell's in r²SCAN, with guessed springs for new bonds. Those that a local mode needs were then calculated, by further moves along it, until at least 95% of it lay along calculated moves. That analysis is by our own code. To compare methods, the screened hybrid HSE06 and the GGAs PBEsol and RPBE were each set to relax the defect in that cell, and to move it there along the highest of those modes, up to three (only the highest of a degenerate set), allowing for a small change in their shape. All keep that one lattice. Each method's own would change its values. There is no dispersion term, spin–orbit coupling, temperature or zero-point expansion of the lattice.", "lab_check": "For modes of heavier atoms, r²SCAN passed a check against 45 measured lines in semiconductors, with none in an oxide. It found no mode for one. Its harmonic values of the rest were 2.0% off on average and 9% at worst, and its changes between defects in one host were 8% off, with the right sign in 269 of the 270 that were over 3%. HSE06 was about 2% off, and PBEsol and RPBE 3 to 4% too low. Over both H and heavier atoms, 45 isotope shifts were 4.6% off. Most of the measured lines were read in abstracts, reviews and tables, and no mode in a gap of the host's bands was among them.", "known_error": "In 95 defects in oxides, nitrides and other crystals with wide gaps, a cell of about twice this size changed local modes by 0.5% on average and 2.6% at most, but for one that relaxed otherwise. A 2×2×2 k-mesh changed those of about 120 defects by 0.2% on average and 3% at most. Harder PAW files at 950 eV changed 115 defects' modes by 0.5% on average and 7% at most. Moving every atom changed three defects' by at most 0.2%. A mode near a band's edge can count as local in one cell and not in another, and one can be missed if it's weakly localised, above all in a gap, or if it lies mostly on a displaced neighbour. Under 1,000 cm⁻¹ HSE06's values, which come from its forces, are now and then rough. ", "definitions": "A local mode here lies outside the perfect crystal's phonon bands (over 1% above their top, or in a gap and 2.5% clear of them), and has at least 30% of its kinetic energy on the light atoms and their neighbours. The defect's other atoms may have modes of their own, which are given apart, and only where they were calculated and lie over 2% above the bands. The point group is that of the atoms within about 3 Å of the defect, to 0.05 Å. Modes that it makes degenerate are given as one, at their mean, since the cell's shape and its k-points can split them, and can lower the point group too. Wavenumbers are harmonic unless they're called anharmonic, and are for each element's commonest isotope. Whether a mode shows in infrared absorption or Raman scattering isn't calculated. A light atom's force constants and own wavenumbers are with every other atom held, along its three principal axes, and aren't lines of a spectrum. Its quartiles are those of the wavenumbers among which its kinetic energy along that axis is shared once all atoms move. Inside the host's bands these are rough, since they rest mostly on the perfect crystal's force constants, and are no sharp lines. A small v is a vacancy.", "structure_in_r²SCAN": {"shape": "One Si lies 0.56 Å from a 7-fold site of Hf, with 4 O at 1.69 to 1.91 Å and 1 C at 1.87 Å. One C lies between the sites, with 2 O at 1.44 to 1.50 Å, 1 Si at 1.87 Å and 2 Zr at 2.43 to 2.81 Å. A 4-fold site of O is empty, 2.52 Å from the Si and 1.53 Å from the C. Those two atoms are 1.87 Å apart.", "point_group": "C1", "atoms_Å": {"Si#1": "0.000 0.000 0.000", "C#2": "0.054 0.526 1.798", "O#3": "0.436 -0.599 2.618", "O#4": "1.262 1.411 1.882", "O#5": "-0.858 -1.427 -0.272", "O#6": "0.922 1.302 -0.720", "O#7": "1.570 -0.902 -0.157", "O#8": "-1.525 1.002 -0.564", "Zr#9": "-0.228 2.517 3.161", "Zr#10": "2.445 0.071 3.206"}, "largest_force_left_eV/Å": 0.008}, "electrons_in_r²SCAN": {"net_spin_μB": 0, "least_gap_within_one_spin_at_the_k_point_eV": 2.94, "energies_of_other_net_spins_above_it_unrelaxed_eV": {"2 μB": 2.86}}, "top_of_the_host's_phonon_bands_in_r²SCAN": "784 cm⁻¹, from the force constants of a perfect cell of 144 sites. Those lack the long-range field of the longest longitudinal optical waves, which may lie higher, or in a gap. Without that field a gap among the optical bands can also close, and a mode in it then isn't listed.", "local_modes": [{"r²SCAN_wavenumber_cm⁻¹": 997, "degeneracy": 1, "lies": "27% above the host's phonon bands", "shares_of_its_kinetic_energy": {"C#2": 0.7, "O#3": 0.16, "Si#1": 0.08, "O#4": 0.05}, "moves_for_a_longest_of_1": {"Si#1": "0.00 0.09 0.20", "C#2": "-0.42 0.08 -0.90", "O#3": "0.16 -0.27 0.27", "O#4": "0.19 0.07 0.09", "O#5": "-0.03 -0.07 -0.04"}, "changes_of_bonds_with_those_moves": {"C#2–O#3": 1.09, "C#2–O#4": 0.54, "Si#1–C#2": -1.08, "C#2–Zr#9": 0.39, "C#2–Zr#10": 0.83, "Si#1–O#5": 0.19}, "isotopes_in_r²SCAN": [{"change": "¹³C in place of ¹²C at C#2", "wavenumber_cm⁻¹": 970, "shift_cm⁻¹": -26.9}, {"change": "³⁰Si in place of ²⁸Si at Si#1", "wavenumber_cm⁻¹": 994, "shift_cm⁻¹": -2.5}, {"change": "¹⁸O in place of ¹⁶O at O#3", "wavenumber_cm⁻¹": 989, "shift_cm⁻¹": -8.2}], "by_method_cm⁻¹": {"r²SCAN": 997, "HSE06": 1025, "PBEsol": 992, "RPBE": 985}, "methods'_range_as_%_of_their_mean": 4.0}, {"r²SCAN_wavenumber_cm⁻¹": 826, "degeneracy": 1, "lies": "5% above the host's phonon bands, but so near them that the longest longitudinal optical waves, which the cell lacks, may reach it", "motion": "It mainly stretches O#5–Si#1.", "shares_of_its_kinetic_energy": {"O#5": 0.42, "Si#1": 0.23, "C#2": 0.04, "O#7": 0.02}, "moves_for_a_longest_of_1": {"Si#1": "0.30 0.48 0.00", "C#2": "0.23 0.23 0.14", "O#3": "-0.07 -0.12 0.02", "O#4": "-0.19 -0.09 -0.02", "O#5": "-0.55 -0.82 -0.15", "O#6": "-0.11 -0.12 0.07", "O#7": "0.16 -0.16 0.04", "O#8": "-0.08 0.01 -0.02"}, "changes_of_bonds_with_those_moves": {"C#2–O#3": 0.13, "C#2–O#4": -0.54, "C#2–Zr#9": -0.26, "C#2–Zr#10": -0.24, "Si#1–O#5": 1.56, "Si#1–O#6": -0.69, "Si#1–O#7": 0.2}, "isotopes_in_r²SCAN": [{"change": "¹³C in place of ¹²C at C#2", "wavenumber_cm⁻¹": 825, "shift_cm⁻¹": -0.9}, {"change": "³⁰Si in place of ²⁸Si at Si#1", "wavenumber_cm⁻¹": 820, "shift_cm⁻¹": -5.6}, {"change": "¹⁸O in place of ¹⁶O at O#5", "wavenumber_cm⁻¹": 806, "shift_cm⁻¹": -19.5}], "by_method_cm⁻¹": {"r²SCAN": 826, "HSE06": 845, "PBEsol": 797, "RPBE": 803}, "methods'_range_as_%_of_their_mean": 5.9}, {"r²SCAN_wavenumber_cm⁻¹": 816, "degeneracy": 1, "lies": "4% above the host's phonon bands, but so near them that the longest longitudinal optical waves, which the cell lacks, may reach it", "motion": "It's shared by Si#1 and C#2.", "shares_of_its_kinetic_energy": {"C#2": 0.48, "O#3": 0.29, "Si#1": 0.1, "O#5": 0.03}, "moves_for_a_longest_of_1": {"Si#1": "-0.05 -0.14 -0.26", "C#2": "-0.08 0.96 0.27", "O#3": "0.03 -0.60 0.30", "O#4": "-0.07 -0.03 -0.07", "O#5": "0.10 0.18 0.07", "O#6": "-0.04 0.02 0.04", "O#7": "0.03 -0.07 0.03", "O#8": "0.05 -0.01 0.04"}, "changes_of_bonds_with_those_moves": {"C#2–O#3": 1.26, "C#2–O#4": -0.6, "Si#1–C#2": 0.82, "C#2–Zr#9": -0.97, "Si#1–O#5": -0.4}, "isotopes_in_r²SCAN": [{"change": "¹³C in place of ¹²C at C#2", "wavenumber_cm⁻¹": 801, "shift_cm⁻¹": -14.9}, {"change": "³⁰Si in place of ²⁸Si at Si#1", "wavenumber_cm⁻¹": 813, "shift_cm⁻¹": -3.3}, {"change": "¹⁸O in place of ¹⁶O at O#3", "wavenumber_cm⁻¹": 803, "shift_cm⁻¹": -13.0}], "by_method_cm⁻¹": {"r²SCAN": 816, "HSE06": 857, "PBEsol": 823, "RPBE": 810}, "methods'_range_as_%_of_their_mean": 5.6}], "light_atoms_in_r²SCAN": [{"atom": "C#2", "neighbours_Å": {"O#3": 1.443, "O#4": 1.499, "Si#1": 1.874, "Zr#9": 2.429, "Zr#10": 2.812}, "principal_axes": [{"axis": "0.39 0.03 0.92", "force_constant_eV/Å²": 34.1, "own_wavenumber_cm⁻¹": 879, "quartiles_cm⁻¹": [720, 1000, 1000]}, {"axis": "-0.35 0.93 0.12", "force_constant_eV/Å²": 20.8, "own_wavenumber_cm⁻¹": 686, "quartiles_cm⁻¹": [530, 720, 820]}, {"axis": "0.85 0.37 -0.37", "force_constant_eV/Å²": 16.3, "own_wavenumber_cm⁻¹": 608, "quartiles_cm⁻¹": [420, 660, 710]}]}, {"atom": "Si#1", "neighbours_Å": {"O#5": 1.687, "O#6": 1.75, "O#7": 1.818, "C#2": 1.874, "O#8": 1.91}, "principal_axes": [{"axis": "0.45 0.81 0.36", "force_constant_eV/Å²": 37.8, "own_wavenumber_cm⁻¹": 606, "quartiles_cm⁻¹": [380, 550, 820]}, {"axis": "0.32 0.23 -0.92", "force_constant_eV/Å²": 32.0, "own_wavenumber_cm⁻¹": 558, "quartiles_cm⁻¹": [350, 510, 680]}, {"axis": "0.83 -0.53 0.15", "force_constant_eV/Å²": 13.7, "own_wavenumber_cm⁻¹": 365, "quartiles_cm⁻¹": [250, 330, 400]}]}], "bonds_by_method_Å": {"mean from C#2 to O#3 and O#4": {"r²SCAN": 1.471, "HSE06": 1.458, "PBEsol": 1.458, "RPBE": 1.474}, "mean from Si#1 to O#5 and O#6": {"r²SCAN": 1.719, "HSE06": 1.702, "PBEsol": 1.735, "RPBE": 1.743}}, "host_crystal": {"primitive_cell_Å": ["0.0000 5.0511 0.0000", "-0.0077 0.0000 5.0781", "5.2654 0.0000 -0.0080"], "supercell_matrices": {"96 sites": [[0, 0, 2], [1, 2, 0], [-2, 0, 1]]}}, "run_times": ["r²SCAN relaxation, force constants and local modes, in VASP, in the small cell (96 atoms): 7,315 s on 16 vCPUs (AMD EPYC).", "HSE06 relaxation and displacements, in VASP, in the small cell (96 atoms): 15,748 s on 32 vCPUs (AMD EPYC).", "PBEsol relaxation and displacements, in VASP, in the small cell (96 atoms): 1,404 s on 16 vCPUs (Intel Xeon).", "RPBE relaxation and displacements, in VASP, in the small cell (96 atoms): 1,998 s on 16 vCPUs (Intel Xeon).", "r²SCAN single point at another spin, in VASP, in the small cell (96 atoms): 534 s on 16 vCPUs (AMD EPYC)."]}